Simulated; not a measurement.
{"series": "Clusters of 4 atoms on α-cristobalite SiO₂(101) with 4.9 Si–CH₃ per nm²", "what_changes": "the metal", "about": "These values are gathered from the members' own records, and the series may have further members that aren't given here. A pair of members is compared in the methods that have both. The methods disagree on it if two put it in opposite orders, each by more than any stated margin, and it's otherwise too close to tell if one is within that margin. Signs are counted likewise. A percentage is null where the mean size is within the margin. Agreement between methods doesn't show that they're right.", "quantities": [{"quantity": "binding per atom, against lone adatoms, in eV", "methods_and_checks": ["Slab DFT in our DFT code, on the lowest flat and heaped clusters that a search with learned potentials and DFT found. Each semilocal method relaxed those, and any hybrid's or VASP's values are single points. A positive binding is a gain. One that breaks or much stretches a bond of the slab counts as reacted, and is used only where no other was found, or where most clusters react. A cluster is heaped if an atom sits on top of others, or stands over 1.2 Å above one and clearly further from the slab, so an upright one counts. Any other is called flat, and can be tilted, puckered or even three-dimensional. Either may be a saddle. This method missed our own marks against measurements. In r²SCAN+rVV10, dimers' binding on metals had a median error of 47% (0.09 eV; always guessing the measured median gives 34%), too strong in 6 of 14, with the right sign in 10 of 11 changes over 0.1 eV. Lone atoms' binding, nearly all on metals, had a median error of 26% (0.53 eV; always guessing the measured median gives 15%), too strong in 21 of 26, with the right sign in 48 of 62 changes over 0.1 eV. Whether the flat cluster of six is the lower gave the observed wetting in 50 of 59 pairs, and wrongly said 'wets' in 9 and 'does not wet' in 0, while guessing that metals alone are wetted gets 50. No nitride, silica or passivated face was among these. The search can miss a form's lowest cluster, and the slab, its mesh or a sheet's cell can be too small. A search of twice the effort from another seed, on 25 random pairs whose surface mostly stays intact, ended over 0.1 eV lower for 8 of 129 structures and as much higher for 1 (by at most 1.2 eV, or 11% of that one's binding against free atoms). It found 6 forms that the first hadn't, and missed 3. With a denser mesh (and a metal one layer thicker) or a wider sheet, the binding per atom of 12 clusters of four against free atoms moved by at most 0.09 eV (2%). Heaped less flat moved by at most 0.11 eV (10% of its mean size), but for one case whose new search missed the lowest heap, by 2.0 eV."], "members": [{"member": "Co", "note": "A reacted structure lies 0.5 eV lower in r²SCAN+rVV10. Its own record lists doubts.", "r²SCAN+rVV10": 1.53, "PBEsol": 2.4, "rev-vdW-DF2": 2.05, "HSE06+D3(BJ)": 1.03}, {"member": "Cu", "note": "Its flat form's atoms differ in height by 1.1 Å, so that form isn't a level layer.", "r²SCAN+rVV10": 1.56, "PBEsol": 1.67, "rev-vdW-DF2": 1.52, "HSE06+D3(BJ)": 1.41}, {"member": "Ir", "note": "A reacted structure lies 1.9 eV lower in r²SCAN+rVV10. Its own record lists doubts.", "r²SCAN+rVV10": 3.17, "PBEsol": 3.98, "rev-vdW-DF2": 3.63, "HSE06+D3(BJ)": 2.74}, {"member": "Mo", "note": "Its own record lists doubts.", "r²SCAN+rVV10": 1.98, "PBEsol": 3.26, "rev-vdW-DF2": 2.95, "HSE06+D3(BJ)": 1.66}, {"member": "Rh", "note": "A reacted structure lies 0.4 eV lower in r²SCAN+rVV10. Its own record lists doubts.", "r²SCAN+rVV10": 1.24, "PBEsol": 1.2, "rev-vdW-DF2": 1.48, "HSE06+D3(BJ)": 0.97}, {"member": "Ru", "note": "A reacted structure lies 0.6 eV lower in r²SCAN+rVV10. Its own record lists doubts.", "r²SCAN+rVV10": 2.16, "PBEsol": 2.32, "rev-vdW-DF2": 2.6, "HSE06+D3(BJ)": 1.78}, {"member": "W", "note": "Its flat form's atoms differ in height by 1.0 Å, so that form isn't a level layer. A reacted structure lies 1.5 eV lower in r²SCAN+rVV10. Its own record lists doubts.", "r²SCAN+rVV10": 3.33, "PBEsol": 4.38, "rev-vdW-DF2": 4.09, "HSE06+D3(BJ)": 3.02}], "agreement": {"margin": 0.04, "all methods": {"on_each_member's_sign": {"agree": 7, "disagree": 0}, "on_each_pair's_order": {"agree": 17, "disagree": 3, "too_close_to_tell": 1}}, "PBEsol against r²SCAN+rVV10": {"on_each_member's_sign": {"agree": 7, "disagree": 0}, "on_each_pair's_order": {"agree": 18, "disagree": 2, "too_close_to_tell": 1}, "mean_difference": 0.606, "mean_absolute_difference_as_percent_of_the_mean_size": 28.9, "mean_absolute_difference_in_changes_between_members_as_percent_of_their_mean_size": 64.5}, "rev-vdW-DF2 against r²SCAN+rVV10": {"on_each_member's_sign": {"agree": 7, "disagree": 0}, "on_each_pair's_order": {"agree": 18, "disagree": 1, "too_close_to_tell": 2}, "mean_difference": 0.479, "mean_absolute_difference_as_percent_of_the_mean_size": 22.9, "mean_absolute_difference_in_changes_between_members_as_percent_of_their_mean_size": 40.9}, "HSE06+D3(BJ) against r²SCAN+rVV10": {"on_each_member's_sign": {"agree": 7, "disagree": 0}, "on_each_pair's_order": {"agree": 20, "disagree": 0, "too_close_to_tell": 1}, "mean_difference": -0.337, "mean_absolute_difference_as_percent_of_the_mean_size": 15.8, "mean_absolute_difference_in_changes_between_members_as_percent_of_their_mean_size": 14.2}}}, {"quantity": "energy per atom over the bulk metal, in eV", "methods_and_checks": ["Slab DFT in our DFT code, on the lowest flat and heaped clusters that a search with learned potentials and DFT found. Each semilocal method relaxed those, and any hybrid's or VASP's values are single points. A positive binding is a gain. One that breaks or much stretches a bond of the slab counts as reacted, and is used only where no other was found, or where most clusters react. A cluster is heaped if an atom sits on top of others, or stands over 1.2 Å above one and clearly further from the slab, so an upright one counts. Any other is called flat, and can be tilted, puckered or even three-dimensional. Either may be a saddle. This method missed our own marks against measurements. In r²SCAN+rVV10, dimers' binding on metals had a median error of 47% (0.09 eV; always guessing the measured median gives 34%), too strong in 6 of 14, with the right sign in 10 of 11 changes over 0.1 eV. Lone atoms' binding, nearly all on metals, had a median error of 26% (0.53 eV; always guessing the measured median gives 15%), too strong in 21 of 26, with the right sign in 48 of 62 changes over 0.1 eV. Whether the flat cluster of six is the lower gave the observed wetting in 50 of 59 pairs, and wrongly said 'wets' in 9 and 'does not wet' in 0, while guessing that metals alone are wetted gets 50. No nitride, silica or passivated face was among these. The search can miss a form's lowest cluster, and the slab, its mesh or a sheet's cell can be too small. A search of twice the effort from another seed, on 25 random pairs whose surface mostly stays intact, ended over 0.1 eV lower for 8 of 129 structures and as much higher for 1 (by at most 1.2 eV, or 11% of that one's binding against free atoms). It found 6 forms that the first hadn't, and missed 3. With a denser mesh (and a metal one layer thicker) or a wider sheet, the binding per atom of 12 clusters of four against free atoms moved by at most 0.09 eV (2%). Heaped less flat moved by at most 0.11 eV (10% of its mean size), but for one case whose new search missed the lowest heap, by 2.0 eV."], "members": [{"member": "Co", "note": "A reacted structure lies 0.5 eV lower in r²SCAN+rVV10. Its own record lists doubts.", "r²SCAN+rVV10": 2.81, "PBEsol": 2.97, "rev-vdW-DF2": 2.78}, {"member": "Cu", "note": "Its flat form's atoms differ in height by 1.1 Å, so that form isn't a level layer.", "r²SCAN+rVV10": 2.1, "PBEsol": 2.06, "rev-vdW-DF2": 1.83}, {"member": "Ir", "note": "A reacted structure lies 1.9 eV lower in r²SCAN+rVV10. Its own record lists doubts.", "r²SCAN+rVV10": 3.78, "PBEsol": 3.85, "rev-vdW-DF2": 3.62}, {"member": "Mo", "note": "Its own record lists doubts.", "r²SCAN+rVV10": 3.77, "PBEsol": 3.73, "rev-vdW-DF2": 3.59}, {"member": "Rh", "note": "A reacted structure lies 0.4 eV lower in r²SCAN+rVV10. Its own record lists doubts.", "r²SCAN+rVV10": 2.99, "PBEsol": 3.02, "rev-vdW-DF2": 2.93}, {"member": "Ru", "note": "A reacted structure lies 0.6 eV lower in r²SCAN+rVV10. Its own record lists doubts.", "r²SCAN+rVV10": 3.71, "PBEsol": 3.87, "rev-vdW-DF2": 3.64}, {"member": "W", "note": "Its flat form's atoms differ in height by 1.0 Å, so that form isn't a level layer. A reacted structure lies 1.5 eV lower in r²SCAN+rVV10. Its own record lists doubts.", "r²SCAN+rVV10": 4.69, "PBEsol": 4.54, "rev-vdW-DF2": 4.34}], "agreement": {"margin": 0.04, "all methods": {"on_each_member's_sign": {"agree": 7, "disagree": 0}, "on_each_pair's_order": {"agree": 18, "disagree": 1, "too_close_to_tell": 2}}, "PBEsol against r²SCAN+rVV10": {"on_each_member's_sign": {"agree": 7, "disagree": 0}, "on_each_pair's_order": {"agree": 18, "disagree": 1, "too_close_to_tell": 2}, "mean_difference": 0.0271, "mean_absolute_difference_as_percent_of_the_mean_size": 2.7, "mean_absolute_difference_in_changes_between_members_as_percent_of_their_mean_size": 13.7}, "rev-vdW-DF2 against r²SCAN+rVV10": {"on_each_member's_sign": {"agree": 7, "disagree": 0}, "on_each_pair's_order": {"agree": 18, "disagree": 1, "too_close_to_tell": 2}, "mean_difference": -0.16, "mean_absolute_difference_as_percent_of_the_mean_size": 4.7, "mean_absolute_difference_in_changes_between_members_as_percent_of_their_mean_size": 14.2}}}, {"quantity": "heaped less flat, for the whole cluster (positive if flat is lower), in eV", "methods_and_checks": ["Slab DFT in our DFT code, on the lowest flat and heaped clusters that a search with learned potentials and DFT found. Each semilocal method relaxed those, and any hybrid's or VASP's values are single points. A positive binding is a gain. One that breaks or much stretches a bond of the slab counts as reacted, and is used only where no other was found, or where most clusters react. A cluster is heaped if an atom sits on top of others, or stands over 1.2 Å above one and clearly further from the slab, so an upright one counts. Any other is called flat, and can be tilted, puckered or even three-dimensional. Either may be a saddle. This method missed our own marks against measurements. In r²SCAN+rVV10, dimers' binding on metals had a median error of 47% (0.09 eV; always guessing the measured median gives 34%), too strong in 6 of 14, with the right sign in 10 of 11 changes over 0.1 eV. Lone atoms' binding, nearly all on metals, had a median error of 26% (0.53 eV; always guessing the measured median gives 15%), too strong in 21 of 26, with the right sign in 48 of 62 changes over 0.1 eV. Whether the flat cluster of six is the lower gave the observed wetting in 50 of 59 pairs, and wrongly said 'wets' in 9 and 'does not wet' in 0, while guessing that metals alone are wetted gets 50. No nitride, silica or passivated face was among these. The search can miss a form's lowest cluster, and the slab, its mesh or a sheet's cell can be too small. A search of twice the effort from another seed, on 25 random pairs whose surface mostly stays intact, ended over 0.1 eV lower for 8 of 129 structures and as much higher for 1 (by at most 1.2 eV, or 11% of that one's binding against free atoms). It found 6 forms that the first hadn't, and missed 3. With a denser mesh (and a metal one layer thicker) or a wider sheet, the binding per atom of 12 clusters of four against free atoms moved by at most 0.09 eV (2%). Heaped less flat moved by at most 0.11 eV (10% of its mean size), but for one case whose new search missed the lowest heap, by 2.0 eV."], "members": [{"member": "Cu", "note": "Its flat form's atoms differ in height by 1.1 Å, so that form isn't a level layer.", "r²SCAN+rVV10": -0.22, "PBEsol": -0.07, "rev-vdW-DF2": -0.22, "HSE06+D3(BJ)": -0.22}, {"member": "Ir", "note": "A reacted structure lies 1.9 eV lower in r²SCAN+rVV10. Its own record lists doubts.", "r²SCAN+rVV10": -1.59, "HSE06+D3(BJ)": -1.4}, {"member": "Mo", "note": "Its own record lists doubts.", "r²SCAN+rVV10": -0.67, "HSE06+D3(BJ)": -0.39}], "agreement": {"margin": 0.05, "all methods": {"on_each_member's_sign": {"agree": 3, "disagree": 0}, "on_each_pair's_order": {"agree": 3, "disagree": 0}}, "HSE06+D3(BJ) against r²SCAN+rVV10": {"on_each_member's_sign": {"agree": 3, "disagree": 0}, "on_each_pair's_order": {"agree": 3, "disagree": 0}, "mean_difference": 0.157, "mean_absolute_difference_as_percent_of_the_mean_size": 19.0, "mean_absolute_difference_in_changes_between_members_as_percent_of_their_mean_size": 20.4}}}]}